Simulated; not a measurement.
{"series": "Single impacts of O at 5 eV on amorphous Si₃N₄, along the normal, aimed at a point 0.1 Å from the highest atom of the first element in the host's formula", "what_changes": "the surface's ending or coverage, and with it the atoms at the aim", "about": "These values are gathered from the members' own records, and the series may have further members that aren't given here. A pair of members is compared in the methods that have both. The methods disagree on it if two put it in opposite orders, each by more than any stated margin, and it's otherwise too close to tell if one is within that margin. Signs are counted likewise. A percentage is null where the mean size is within the margin. Agreement between methods doesn't show that they're right.", "quantities": [{"quantity": "the share of its energy that the projectile takes away, in %", "methods_and_checks": ["Each value is from one trajectory of a neutral atom into a slab at rest, by Born–Oppenheimer dynamics in VASP in the functional that is named. It hasn't been checked against measurements. The periodic cells are small, which can change what leaves and the damage. Such cells were tested against much larger ones with Ar, on a learned potential. Where either cell lost an atom off its top, both lost as many in about 70%. The counts of broken bonds differed by 28% of their mean. Bonds are judged by distance."], "members": [{"member": "a rearranged form of amorphous Si₃N₄ with F and NH", "note": "In r²SCAN: The O stays, and once relaxed lies 0.1 Å above the host's top, bonded to 1 Si and 1 N (1.44 to 1.63 Å). Nothing leaves within 279 fs. Once relaxed, atoms of the slab that have moved by over 1 Å: none. The furthest move is 0.86 Å. Bonds between its remaining atoms that are broken: 1 Si–N. New ones: none. Its own record lists a doubt.", "r²SCAN": 0.0}, {"member": "a rearranged form of amorphous Si₃N₄ with NH₂ and NH", "note": "In r²SCAN: The O stays, and once relaxed lies 0.4 Å beneath the host's top, bonded to 1 Si and 1 H (0.97 to 1.65 Å). Nothing leaves within 238 fs. Once relaxed, atoms of the slab that have moved by over 1 Å: 2 N and 5 H (the deepest began 2.6 Å beneath the host's top). The furthest move is 1.89 Å. Bonds between its remaining atoms that are broken: 1 Si–N and 1 N–H. New ones: none. Its own record lists a doubt.", "r²SCAN": 0.0}]}, {"quantity": "the projectile's greatest depth beneath the top layer of Si atoms, in Å", "methods_and_checks": ["Each value is from one trajectory of a neutral atom into a slab at rest, by Born–Oppenheimer dynamics in VASP in the functional that is named. It hasn't been checked against measurements. That layer's height is the one above which the slab at rest has about one such atom per 30 Å²."], "members": [{"member": "a rearranged form of amorphous Si₃N₄ with F and NH", "note": "Its highest Si, which is bonded to 3 N and 1 F, lies 0.5 Å above that layer, and its highest atom of any kind 2.0 Å. Its own record lists a doubt.", "r²SCAN": -1.27}, {"member": "a rearranged form of amorphous Si₃N₄ with NH₂ and NH", "note": "Its highest Si, which is bonded to 4 N, lies 1.3 Å above that layer, and its highest atom of any kind 3.6 Å. Its own record lists a doubt.", "r²SCAN": -2.5}]}, {"quantity": "the greatest kinetic energy of any of the slab's atoms, in eV", "methods_and_checks": ["Each value is from one trajectory of a neutral atom into a slab at rest, by Born–Oppenheimer dynamics in VASP in the functional that is named. It hasn't been checked against measurements."], "members": [{"member": "a rearranged form of amorphous Si₃N₄ with F and NH", "note": "Its own record lists a doubt.", "r²SCAN": 1.75}, {"member": "a rearranged form of amorphous Si₃N₄ with NH₂ and NH", "note": "Its own record lists a doubt.", "r²SCAN": 2.12}]}, {"quantity": "the potential energy at the step with the greatest force on the projectile, in eV", "methods_and_checks": ["Single points in VASP on structures from one r²SCAN trajectory for each member, counted from the slab at rest and the projectile far away. All the methods share those structures, and what an impact leaves is partly chance, so their agreement doesn't make a jump between members a trend. No such energy has been checked against a measurement."], "members": [{"member": "a rearranged form of amorphous Si₃N₄ with F and NH", "note": "Its own record lists a doubt.", "r²SCAN": 2.13, "r²SCAN+rVV10": 2.0, "PBEsol": 0.99, "RPBE": 2.34}, {"member": "a rearranged form of amorphous Si₃N₄ with NH₂ and NH", "note": "Its own record lists a doubt.", "r²SCAN": 2.07, "r²SCAN+rVV10": 1.98, "PBEsol": 1.63, "RPBE": 1.95}], "agreement": {"margin": 0.2, "all methods": {"on_each_member's_sign": {"agree": 2, "disagree": 0}, "on_each_pair's_order": {"agree": 0, "disagree": 1}}, "r²SCAN+rVV10 against r²SCAN": {"on_each_member's_sign": {"agree": 2, "disagree": 0}, "on_each_pair's_order": {"agree": 0, "disagree": 0, "too_close_to_tell": 1}, "mean_difference": -0.11, "mean_absolute_difference_as_percent_of_the_mean_size": 5.2, "mean_absolute_difference_in_changes_between_members_as_percent_of_their_mean_size": null}, "PBEsol against r²SCAN": {"on_each_member's_sign": {"agree": 2, "disagree": 0}, "on_each_pair's_order": {"agree": 0, "disagree": 0, "too_close_to_tell": 1}, "mean_difference": -0.79, "mean_absolute_difference_as_percent_of_the_mean_size": 37.6, "mean_absolute_difference_in_changes_between_members_as_percent_of_their_mean_size": null}, "RPBE against r²SCAN": {"on_each_member's_sign": {"agree": 2, "disagree": 0}, "on_each_pair's_order": {"agree": 0, "disagree": 0, "too_close_to_tell": 1}, "mean_difference": 0.045, "mean_absolute_difference_as_percent_of_the_mean_size": 7.9, "mean_absolute_difference_in_changes_between_members_as_percent_of_their_mean_size": null}}}, {"quantity": "the lasting energy of the relaxed slab and of all that left it, in eV", "methods_and_checks": ["Single points in VASP on structures from one r²SCAN trajectory for each member, counted from the slab at rest and the projectile far away. All the methods share those structures, and what an impact leaves is partly chance, so their agreement doesn't make a jump between members a trend. No such energy has been checked against a measurement. The periodic cells are small, which can change what leaves and the damage. Such cells were tested against much larger ones with Ar, on a learned potential. Where either cell lost an atom off its top, both lost as many in about 70%. The counts of broken bonds differed by 28% of their mean. Bonds are judged by distance."], "members": [{"member": "a rearranged form of amorphous Si₃N₄ with F and NH", "note": "Its own record lists a doubt.", "r²SCAN": -2.79, "r²SCAN+rVV10": -2.87, "PBEsol": -3.47, "RPBE": -2.51}, {"member": "a rearranged form of amorphous Si₃N₄ with NH₂ and NH", "note": "Its own record lists a doubt.", "r²SCAN": -2.31, "r²SCAN+rVV10": -2.4, "PBEsol": -2.35, "RPBE": -2.06}], "agreement": {"margin": 0.3, "all methods": {"on_each_member's_sign": {"agree": 2, "disagree": 0}, "on_each_pair's_order": {"agree": 1, "disagree": 0}}, "r²SCAN+rVV10 against r²SCAN": {"on_each_member's_sign": {"agree": 2, "disagree": 0}, "on_each_pair's_order": {"agree": 1, "disagree": 0}, "mean_difference": -0.085, "mean_absolute_difference_as_percent_of_the_mean_size": 3.3, "mean_absolute_difference_in_changes_between_members_as_percent_of_their_mean_size": 2.1}, "PBEsol against r²SCAN": {"on_each_member's_sign": {"agree": 2, "disagree": 0}, "on_each_pair's_order": {"agree": 1, "disagree": 0}, "mean_difference": -0.36, "mean_absolute_difference_as_percent_of_the_mean_size": 14.1, "mean_absolute_difference_in_changes_between_members_as_percent_of_their_mean_size": 133.3}, "RPBE against r²SCAN": {"on_each_member's_sign": {"agree": 2, "disagree": 0}, "on_each_pair's_order": {"agree": 1, "disagree": 0}, "mean_difference": 0.265, "mean_absolute_difference_as_percent_of_the_mean_size": 10.4, "mean_absolute_difference_in_changes_between_members_as_percent_of_their_mean_size": 6.3}}}]}